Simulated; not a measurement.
{"property": "segregation of a dopant, solute or vacancy to a planar fault", "host": "W", "host_structure": "bcc", "fault": "top of the slip by 1/2[1 1 -1] on (1 1 2)", "guest": "Al on a site of W", "series": ["Guests on sites of W at the top of the slip by 1/2[1 1 -1] on (1 1 2) in bcc W"], "definition": "A segregation energy is that of the cell with the guest at a site, less that with it at the reference, 11.1 Å from the fault's middle. A negative one means that the fault binds the guest. The crystal has slipped by 0.43 of the vector, where its energy is highest, so a negative one lowers the barrier to slip.", "method": "r²SCAN, with plane waves and PAW, in a fixed periodic cell of 102 sites, in which the faults lie 22 Å apart and the guest 9.0 Å from its images. The learned potential PET-MAD, which knows no charge, relaxed 15 starts, with the guest or its neighbours pushed off each site. r²SCAN relaxed every atom, from each ideal site, keeping each start's symmetry, with each atomic plane's centre held sideways. The plane waves faded out smoothly about a cutoff of 330 eV, with Gaussian smearing of 0.2 eV, and energies are taken to zero width. It was relaxed on 4×4×1 k-points, and its energy is on 7×7×2. The DFT code's search for lower electronic states ran on each final structure, on the coarser mesh, and included magnetic ones. PBEsol and RPBE repeated the main sites as single points on r²SCAN's structures, at 330 and 330 eV. The structures were scaled by 0.995 for PBEsol and 1.009 for RPBE, which brings the pure host to that functional's own volume. There is no spin–orbit coupling, and no vibration or temperature. Neighbours are listed out to 3.35 Å, or to 1.22 times the nearest one's distance if that is more.", "known_errors": "These segregation energies haven't been checked against measurements. Wider or longer cells, or denser k-meshes, moved the energies of ten substitutional solutes in nonmagnetic elemental metals by 0.005 eV (5%) on average, and at most by 0.02. Larger cells weren't tried in compounds. A search with three times the starts and no symmetry changed one of 13 cases drawn at random, none of them an interstitial, by over 0.01 eV. That was Ni in TiN, by 0.06, which can leave its site in several directions. A metal's expansion is an estimate, corrected by the finer mesh's stress and a guessed stiffness, and can differ by 0.05 Å from its relaxed structure's.", "segregation_energy_on_the_site_nearest_the_fault's_middle_eV": {"r2SCAN": -0.654, "PBEsol": -0.611, "RPBE": -0.604}, "agreement": "The methods agree on the sign. They span 0.05, or 8% of their mean size.", "sites": [{"height_ang": -0.75, "segregation_energy_eV": {"r2SCAN": -0.654, "PBEsol": -0.611, "RPBE": -0.604}, "r2SCAN": {"without_the_guest": {"neighbours_ang": "2 W at 2.713, 5 W at 2.743, 1 W at 2.869, 3 W at 3.168", "bader_charge_e": -0.03}, "neighbours_ang": "1 W at 2.677, 4 W at 2.701, 1 W at 2.792, 1 W at 2.814, 1 W at 2.884, 1 W at 3.078, 2 W at 3.097", "move_off_the_site_ang": 0.08, "bader_charge_e": 1.58, "segregation_on_the_coarser_mesh_eV": -0.676}}, {"height_ang": -2.04, "segregation_energy_eV": {"r2SCAN": -0.123, "PBEsol": -0.088, "RPBE": -0.093}, "r2SCAN": {"without_the_guest": {"neighbours_ang": "1 W at 2.736, 4 W at 2.743, 2 W at 2.747, 1 W at 2.869, 1 W at 3.162, 4 W at 3.169", "bader_charge_e": 0.03}, "neighbours_ang": "1 W at 2.759, 4 W at 2.768, 1 W at 2.773, 2 W at 2.803, 2 W at 3.122, 1 W at 3.138, 2 W at 3.146", "move_off_the_site_ang": 0.01, "bader_charge_e": 1.53, "segregation_on_the_coarser_mesh_eV": -0.15}}, {"height_ang": -3.34, "segregation_energy_eV": {"r2SCAN": 0.182}, "r2SCAN": {"without_the_guest": {"neighbours_ang": "1 W at 2.732, 2 W at 2.738, 5 W at 2.745, 1 W at 3.158, 2 W at 3.163, 3 W at 3.170", "bader_charge_e": 0.01}, "neighbours_ang": "1 W at 2.747, 1 W at 2.755, 2 W at 2.762, 4 W at 2.775, 2 W at 3.115, 2 W at 3.130, 2 W at 3.143", "move_off_the_site_ang": 0.01, "bader_charge_e": 1.54, "segregation_on_the_coarser_mesh_eV": 0.147}}, {"height_ang": -9.8, "segregation_energy_eV": {"r2SCAN": 0.018}, "r2SCAN": {"without_the_guest": {"neighbours_ang": "8 W at 2.744, 6 W at 3.169", "bader_charge_e": 0.0}, "neighbours_ang": "1 W at 2.762, 7 W at 2.770, 1 W at 3.132, 5 W at 3.138", "move_off_the_site_ang": 0.0, "bader_charge_e": 1.58, "segregation_on_the_coarser_mesh_eV": 0.0}}, {"height_ang": -11.09, "role": "the reference", "stands_at_eV": 0.0, "r2SCAN": {"without_the_guest": {"neighbours_ang": "8 W at 2.744, 6 W at 3.169", "bader_charge_e": 0.0}, "neighbours_ang": "2 W at 2.765, 6 W at 2.771, 6 W at 3.137", "move_off_the_site_ang": 0.0, "bader_charge_e": 1.57}}], "relaxation_volume_at_the_reference_from_the_cell's_pressure_r2SCAN_ang3": -1.4, "clean_fault_r2SCAN": {"energy_mJ_per_m2": 2019, "expansion_along_the_normal_ang": 0.19, "volume_for_each_site_ang3": 16.05}, "perfect_crystal_r2SCAN": {"space_group": "Im-3m (229)", "unstrained_cell_to_which_the_indices_refer": {"a_ang": 3.169, "b_ang": 3.169, "c_ang": 3.169, "alpha": 90.0, "beta": 90.0, "gamma": 90.0}, "bulk_modulus_at_fixed_shape_and_sites_GPa": 319}, "structures_r2SCAN": {"about": "The atoms are those nearest the guest, in Å from it, with z along the fault's normal.", "cell_ang": [[0.0, -8.963, 0.0], [8.233, 4.482, 0.0], [0.65, -2.241, 22.181]], "at_a_height_of_-0.75_ang": ["Al 0.000 0.000 0.000", "W 0.924 -0.001 -2.512", "W -0.280 2.201 1.539", "W -0.903 2.249 -1.192", "W -0.906 -2.250 -1.192", "W -0.281 -2.205 1.537", "W -2.791 0.002 0.077", "W 2.813 -0.002 0.070", "W 0.643 -0.002 2.812", "W -1.815 0.000 -2.485", "W 1.819 2.212 -1.179", "W 1.815 -2.214 -1.180", "W -2.107 -0.001 2.895", "W 2.488 2.265 1.598", "W 2.494 -2.265 1.597", "W -2.997 -2.235 1.583", "W -3.002 2.236 1.583", "W 0.002 2.245 -3.784", "W 0.001 -2.245 -3.784", "W 3.388 0.000 2.851", "W 3.665 -0.001 -2.509", "W -3.650 2.233 -1.208", "W -3.651 -2.234 -1.208", "W 0.020 4.479 0.073", "W -1.175 2.240 4.159", "W -1.174 -2.240 4.160", "W 1.563 2.240 4.163", "W 1.564 -2.241 4.162"], "at_the_reference": ["Al 0.000 0.000 0.000", "W 0.916 0.000 -2.609", "W -0.916 0.000 2.609", "W 0.915 2.266 1.304", "W -0.915 -2.266 -1.304", "W 0.916 -2.267 1.303", "W -0.916 2.267 -1.303", "W 2.772 0.000 0.000", "W -2.772 0.000 0.000", "W 1.814 0.000 2.558", "W -1.814 0.000 -2.558", "W 1.820 -2.214 -1.278", "W -1.820 2.214 1.278", "W 1.821 2.213 -1.278", "W -1.821 -2.213 1.278", "W 3.649 -2.240 1.297", "W -3.649 2.240 -1.297", "W 3.648 2.241 1.297", "W -3.648 -2.241 -1.297", "W 0.000 4.482 0.000", "W -0.001 -2.247 -3.880", "W -3.662 0.000 2.586", "W 3.662 0.000 -2.586", "W 0.001 2.247 3.880", "W 0.000 2.246 -3.880", "W 0.000 -2.246 3.880"]}, "run_times": ["r²SCAN relaxation of the perfect crystal, in the DFT code (1 atoms): 11 s on 8 vCPUs (AMD EPYC).", "r²SCAN single points of the perfect crystal, in the DFT code (17 atoms): 306 s on 8 vCPUs (AMD EPYC).", "r²SCAN relaxations and single points along a slip, in the DFT code, 2 runs (17 atoms): 165 to 1,400 s each on 16 vCPUs (AMD EPYC).", "a search of a guest's sites and forms on the learned potential PET-MAD (102 atoms): 48 s on 16 vCPUs (AMD EPYC).", "r²SCAN runs of the wide cell without a guest, in the DFT code, 2 runs (102 atoms): 199 to 457 s each on 16 vCPUs (AMD EPYC, Intel Xeon).", "r²SCAN relaxation and single point of a guest at one site, in the DFT code, 5 runs (102 atoms): 1,383 to 2,529 s each on 16 vCPUs (AMD EPYC 9755, Intel Xeon 6975P-C, Intel Xeon Platinum 8375C).", "PBEsol search for the perfect crystal's volume, in the DFT code (1 atoms): 5 s on 8 vCPUs (AMD EPYC).", "PBEsol single points on r²SCAN's structures, in the DFT code, 3 runs (102 atoms): 614 to 1,145 s each on 16 vCPUs (AMD EPYC 9755).", "RPBE search for the perfect crystal's volume, in the DFT code (1 atoms): 5 s on 8 vCPUs (AMD EPYC).", "RPBE single points on r²SCAN's structures, in the DFT code, 3 runs (102 atoms): 859 to 961 s each on 16 vCPUs (AMD EPYC 9755)."]}